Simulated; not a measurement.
{"film": "amorphous Ga–Zn oxide (Ga:Zn = 1:1)", "defect": "one added O", "series": "Added O atoms in amorphous Ga–Zn oxide (Ga:Zn = 1:1), from site to site", "method": "Plane-wave PAW DFT in our DFT code, at the one k-point (¼, ¼, ¼) and at the film's own fixed lattice. r²SCAN found the structures, with the middle of a smooth cutoff at 330 eV in the searches and then at 540 eV. HSE06, DD-PBE0 and HISS are single points at those structures, at 510 eV. DD-PBE0 has 1/ε∞ = 0.306 of exact exchange, by the film's calculated ε∞, and HISS is a double range-separated hybrid. An even number of electrons was relaxed without spin, and then tested for a lower magnetic state in r²SCAN, but in the hybrids only at a peroxide's saddles with a narrow gap. \"HSE06, relaxed\" is no single point, but has each structure converged again in HSE06. At each charge DFT relaxed starting structures about the site. Where a first round of those gave a form of the wanted sort, with an even number of electrons, a learned potential proposed more. The lowest form of that sort was taken, which needn't be the lowest in the cell. Where hops were searched, it then settled, step by step, into any lower minimum that it reaches with its charge kept, either over less than 0.2 eV or, if that minimum is no hop away, by a way no higher than its lowest hop. The film wasn't annealed about it. At −2 the added O is an oxide ion like the rest, and is taken to be the one that is left over when all O are matched to the perfect film's sites by the least movement. At 0 two O are bonded, as a peroxide. The first starts lay within about 3.5 Å of the chosen O, and were followed wherever they relaxed to. The charge −1, which has one hole within 4.2 Å of the added O, was searched from their forms. A single hole counts as trapped if two atoms have at least 0.45 of its spin in r²SCAN, by Hirshfeld's moments. r²SCAN tends to spread a hole, and to distort the film too little about it. It may find none where a hybrid would, and the hybrids' single points may bind one too weakly. That, or a missed form, would make the correlation energy U too low. So a hole was also relaxed in HSE06 directly, with the metals pushed back from one O near the defect, and the spin set there. It began from r²SCAN's lowest minimum, or from the form with no hole, and r²SCAN's starts may include its result. In \"HSE06, relaxed\", levels and comparisons between sites take the lower of the two forms, unless that hole went over 4.2 Å away. Where it's over 0.1 eV the lower, those comparisons leave out the other methods' values that involve this charge, as a film's means always do. They leave out those values in every method where HSE06's hole didn't stay at the defect, and r²SCAN's lies over 0.2 eV above one that spread or went elsewhere. A hop moves the defect by over 1.5 Å, or changes which anions are bonded to each other. It keeps its charge all the way, and in r²SCAN has a barrier back of at least 0.15 eV. Ways on which the charge leaves for a band weren't aimed at, and don't count. An oxide ion often moves by pushing on the next, so any O within 3 Å of it may make that move. But where the spare's own place moves no more than 1.5 Å, it's called a rearrangement, and isn't ranked among the ion's hops. A peroxide's paths were searched without spin, so a lower one on which its two holes part would be missed. A hop's barrier is r²SCAN's highest saddle over the start, with no zero-point energy or correction for images. Where it has several, those within 0.1 eV of that one were tested too, and some lower ones, as where its prefactor is large. So was every saddle at which a peroxide's bond is over 1.6 Å long, or shared with a third O, as the hybrids raise those. Its rate adds the waiting time over any of them that lengthens the wait by a quarter or more in some method. An untested one may still be the slowest. A rate is along that one way, and counts no time in any minimum but the start. A hop's end may fall further. A single hop may be undone, so these aren't the activation energies of diffusion. Climbing-image nudged elastic bands (NEBs) ran towards the likeliest neighbouring minima. A saddle was sought at each hump, and any that converged was relaxed down both sides, until saddles, or NEBs with no hump, joined the two ends, or a few rounds had run. The lowest hops found are given, with each sort of end in turn. Rates are from harmonic transition-state theory with quantum modes and no thermal expansion, times Skodje and Truhlar's tunnelling factor for a parabolic barrier. A prefactor is one saddle's rate divided by exp(−barrier/kT), so it includes the zero-point energy, which the barrier leaves out. Every method's rate has r²SCAN's prefactor, in which any other mode within 15 cm⁻¹ of zero counts as 15. The modes are the whole cell's, at the lower cutoff. Structures and charges are r²SCAN's. A way that was still unjoined after a few rounds of NEBs was dropped, unless those put it under every joined hop, in which case more were run. In, Ga and Zn count as bonded to O, F or N within 2.65, 2.35 and 2.5 Å, and to Cl within 0.35 more. Two anions are bonded within 2.1 Å, or 2.3 with Cl. A metal's count of O leaves out an added O₂. Its bond to O is broken or made if it passes that length by 0.15 Å on both sides.", "film's_making": "The film is modelled by 8 cubic, periodic and stoichiometric cells of 162 atoms, with no surface and no hydrogen of their own. A learned potential cooled each from a melt, at 10 K/ps from 1,900 to 700 K, at no pressure. r²SCAN relaxed the cells to zero pressure, though a cube keeps a shear stress of about 1 GPa, and aged them: it put a vacancy (neutral, and +2) or a proton at each O, or a hydride beside each metal atom, relaxed, undid that and relaxed again, and kept any form that was over 0.04 eV lower with no O–O or metal–metal bond. A wider search can still find lower ones. A sputtered or ALD film isn't made so, and its structure may differ.", "known_errors": "At 14 sites of seven such defects in two compositions, r²SCAN's search was repeated with about twice the starts and paths. Two, of F and Cl in an O's place, found lower starts and hadn't ended. Of the others' 14 lowest barriers, eight stayed within 0.05 eV, and six fell, by 3 to 23%, so a lower hop is often missed. Converged again in cells four times as large, in r²SCAN at the lower cutoff, 13 barriers moved by 0.06 eV (root mean square; 4% of their mean), and one of them by about 20%. Another, which moves 26 atoms, didn't converge there. At the same structures, 94 r²SCAN barriers, none of them O₂'s, differed in VASP by 0.05 eV (root mean square; 4% of their mean), and the oxide ion's by 9%. Against the RPA at the same structures, 131 barriers of F, Cl, N₂ and the oxide ion differed by 8% in r²SCAN, 4% in HSE06, 5% in DD-PBE0 and 14% in HISS (root mean squares, over their mean of 1.3 eV). But 31 of a peroxide were on average 5% under the RPA's in r²SCAN, and 28% over it in HSE06, 33% in DD-PBE0 and 55% in HISS. These defects' prefactors weren't tested, and nor was the harmonic approximation.", "lab_check": "We know of no measured barrier or rate that is surely this defect's, so these values are unchecked.", "cell": {"atoms": "Ga36 Zn36 O90", "side_Å": 12.53, "film's_density_g/cm³": 5.17}, "site": "cell 2, site 102, an O that was chosen at random, apart from its cell's others, though its defect then led to a lower form of the cell", "charges": [{"charge": "−2", "start": {"it_is": "an oxide ion", "its_anions": [{"atom": "O", "its_metals_(and_how_many_O_each_has)": "Zn at 1.86 Å (4 O), Ga at 1.91 Å (6 O), Ga at 1.97 Å (5 O)", "Bader_charge_e": -1.33}]}, "other_charges'_lowest_forms,_with_electrons_at_the_conduction_edge": {"0": {"away_Å": 4.3, "over_this_start,_with_that_move_but_no_barrier_eV": {"r²SCAN": 2.14, "HSE06": 2.62, "DD-PBE0": 3.71, "HISS": 3.54, "HSE06, relaxed": 2.65}}, "−1": {"away_Å": 0.3, "over_this_start,_with_that_move_but_no_barrier_eV": {"r²SCAN": 1.11, "HSE06": 1.61, "DD-PBE0": 2.18, "HISS": 2.13, "HSE06, relaxed": 1.57}}}, "search": "22 relaxations at neighbouring places, 18 NEBs and 21 saddles, some of which may be the same, with some steps of its lowest way taken from another search in this cell, whose relaxations and NEBs aren't in these counts", "hops": [{"hop": "the spare oxide ion moves on", "the_spare's_place_moves,_whichever_O_takes_it,_by_Å": 4.04, "saddles_on_the_way": 5, "film's_change": {"furthest_move": "O by 1.67 Å", "move_over_0.5_Å": "6 O, 2 Ga and 1 Zn", "bonds_broken": "5 Ga–O and 2 Zn–O", "bonds_made": "4 Ga–O and 3 Zn–O"}, "saddle": {"its_unstable_mode_moves_most": "O", "imaginary_wavenumber_cm⁻¹": 102}, "end": {"it_is": "an oxide ion", "its_anions": [{"atom": "O", "its_metals_(and_how_many_O_each_has)": "Ga at 1.82 Å (4 O), Ga at 1.99 Å (5 O), Zn at 2.06 Å (4 O), Zn at 2.42 Å (5 O)", "Bader_charge_e": -1.33}]}, "end_over_the_start_eV": {"r²SCAN": 0.51, "HSE06": 0.54, "DD-PBE0": 0.55, "HISS": 0.61, "HSE06, relaxed": 0.53}, "barrier_eV": {"r²SCAN": 0.87, "HSE06": 0.88, "HSE06, relaxed": 0.88}, "barrier's_range_across_methods": {"eV": 0.13, "percent_of_their_mean": 14}, "zero-point_change_eV": -0.01, "other_saddles_that_slow_it": [{"over_r²SCAN's_highest_eV": {"r²SCAN": -0.01, "HSE06": 0.09, "DD-PBE0": 0.16, "HISS": 0.24}, "imaginary_wavenumber_cm⁻¹": 115, "zero-point_change_eV": -0.09, "prefactor_THz": {"100 °C": 230.0, "250 °C": 160.0, "400 °C": 140.0}}], "rates": {"100 °C": {"prefactor_THz": 5.5, "log10_of_the_rate_per_second": {"r²SCAN": 1.0, "HSE06": 0.7, "DD-PBE0": -0.1, "HISS": -2.4, "HSE06, relaxed": 0.8}, "range_in_decades": 3.4}, "250 °C": {"prefactor_THz": 5.5, "log10_of_the_rate_per_second": {"r²SCAN": 4.3, "HSE06": 4.2, "DD-PBE0": 3.7, "HISS": 2.2, "HSE06, relaxed": 4.2}, "range_in_decades": 2.2}, "400 °C": {"prefactor_THz": 5.5, "log10_of_the_rate_per_second": {"r²SCAN": 6.2, "HSE06": 6.1, "DD-PBE0": 5.8, "HISS": 4.7, "HSE06, relaxed": 6.1}, "range_in_decades": 1.5}}, "notes": ["Its rates count the other saddle given too, while the barrier and the prefactor beside them are those of r²SCAN's highest alone. A height over it is from single points at both saddles, as the search left them, with spin tested only at a narrow gap. Relaxed HSE06 takes HSE06's."]}, {"hop": "the spare oxide ion moves on", "the_spare's_place_moves,_whichever_O_takes_it,_by_Å": 4.88, "saddles_on_the_way": 1, "film's_change": {"furthest_move": "O by 2.21 Å", "move_over_0.5_Å": "4 O", "bonds_broken": "4 Ga–O", "bonds_made": "3 Ga–O and 1 Zn–O"}, "saddle": {"its_unstable_mode_moves_most": "O", "atoms_within_3.5_Å_of_the_moving_O_xyz": "O 0.00 0.00 0.00; Ga -1.26 -1.33 0.15; Zn -0.37 0.95 1.61; Ga 1.67 -1.86 -0.39; Ga -0.02 0.31 -2.53; O 0.76 -1.34 -2.09; O -0.43 1.99 -1.68; O 0.00 -2.68 0.15; O 1.51 2.00 1.21; Ga 1.09 2.52 -0.58; O -1.89 -1.29 1.91; O 2.96 -0.35 -0.05; O -1.76 2.25 0.95; O -2.86 -1.16 -0.67; Ga -2.21 2.13 -0.83; Ga 2.90 0.80 1.39", "imaginary_wavenumber_cm⁻¹": 79}, "end": {"it_is": "an oxide ion", "its_anions": [{"atom": "O", "its_metals_(and_how_many_O_each_has)": "Ga at 1.87 Å (4 O), Ga at 1.93 Å (5 O), Ga at 1.96 Å (5 O)", "Bader_charge_e": -1.34}]}, "end_over_the_start_eV": {"r²SCAN": 0.62, "HSE06": 0.72, "DD-PBE0": 0.82, "HISS": 0.99, "HSE06, relaxed": 0.72}, "barrier_eV": {"r²SCAN": 0.95, "HSE06": 1.02, "DD-PBE0": 1.07, "HISS": 1.15, "HSE06, relaxed": 1.02}, "barrier's_range_across_methods": {"eV": 0.2, "percent_of_their_mean": 19}, "zero-point_change_eV": -0.02, "rates": {"100 °C": {"prefactor_THz": 16.0, "log10_of_the_rate_per_second": {"r²SCAN": 0.3, "HSE06": -0.6, "DD-PBE0": -1.3, "HISS": -2.4, "HSE06, relaxed": -0.6}, "range_in_decades": 2.7}, "250 °C": {"prefactor_THz": 15.0, "log10_of_the_rate_per_second": {"r²SCAN": 4.0, "HSE06": 3.3, "DD-PBE0": 2.8, "HISS": 2.1, "HSE06, relaxed": 3.3}, "range_in_decades": 1.9}, "400 °C": {"prefactor_THz": 14.0, "log10_of_the_rate_per_second": {"r²SCAN": 6.0, "HSE06": 5.5, "DD-PBE0": 5.1, "HISS": 4.5, "HSE06, relaxed": 5.5}, "range_in_decades": 1.5}}}], "barriers_of_the_other_hops_that_were_found,_in_r²SCAN_at_the_lower_cutoff_eV": [1.51, 1.55, 2.01]}, {"charge": "0", "start": {"it_is": "a peroxide ion", "bonds": ["O–O at 1.497 Å"], "its_anions": [{"atom": "O", "its_metals_(and_how_many_O_each_has)": "Ga at 1.86 Å (4 O), Zn at 2.30 Å (4 O)", "Bader_charge_e": -0.71}, {"atom": "O", "its_metals_(and_how_many_O_each_has)": "Zn at 1.96 Å (5 O), Zn at 2.01 Å (4 O)", "Bader_charge_e": -0.7}]}, "other_charges'_lowest_forms,_with_electrons_at_the_conduction_edge": {"−1": {"away_Å": 4.4, "over_this_start,_with_that_move_but_no_barrier_eV": {"r²SCAN": -1.03, "HSE06": -1.02, "DD-PBE0": -1.53, "HISS": -1.41, "HSE06, relaxed": -1.07}}, "−2": {"away_Å": 4.3, "over_this_start,_with_that_move_but_no_barrier_eV": {"r²SCAN": -2.14, "HSE06": -2.62, "DD-PBE0": -3.71, "HISS": -3.54, "HSE06, relaxed": -2.65}}}, "search": "36 relaxations at neighbouring places, 17 NEBs and 19 saddles, some of which may be the same", "hops": [{"hop": "the O–O bond passes to another pair of O", "saddles_on_the_way": 1, "film's_change": {"furthest_move": "O by 1.79 Å", "move_over_0.5_Å": "5 O, 1 Zn and 1 Ga", "bonds_broken": "1 Ga–O and 2 Zn–O", "bonds_made": "2 Zn–O"}, "saddle": {"its_unstable_mode_moves_most": "O", "bonds": ["O–O at 1.932 Å", "O–O at 1.974 Å"], "its_anions": [{"atom": "O", "its_metals_(and_how_many_O_each_has)": "Zn at 1.99 Å (5 O), Zn at 2.05 Å (5 O)", "Bader_charge_e": -0.71}, {"atom": "O", "its_metals_(and_how_many_O_each_has)": "Zn at 1.94 Å (4 O), Zn at 1.98 Å (5 O), Zn at 2.10 Å (5 O)", "Bader_charge_e": -1.0}, {"atom": "O", "Bader_charge_e": -1.06}], "moving_O's_metals": "Zn at 1.99 Å (5 O), Zn at 2.05 Å (5 O)", "atoms_within_3.5_Å_of_the_moving_O_xyz": "O 0.00 0.00 0.00; O -0.92 1.68 0.29; O 0.92 -1.74 -0.19; Zn 0.64 1.53 -1.10; Zn -1.92 0.02 0.72; Ga -0.75 -2.25 -0.77; Zn 0.87 -1.51 1.79; O -1.24 -1.21 2.24; O -2.33 -1.35 -1.09; O 1.22 0.27 2.67; Zn 2.85 -1.22 -0.20; O 2.84 0.33 -1.39; O 2.02 2.55 -0.02; O 0.75 1.19 -3.02; Zn 1.72 2.12 1.92", "imaginary_wavenumber_cm⁻¹": 224}, "end": {"it_is": "a peroxide ion", "bonds": ["O–O at 1.521 Å"], "its_anions": [{"atom": "O", "its_metals_(and_how_many_O_each_has)": "Zn at 1.92 Å (5 O), Zn at 2.04 Å (5 O)", "Bader_charge_e": -0.7}, {"atom": "O", "its_metals_(and_how_many_O_each_has)": "Zn at 1.95 Å (4 O), Zn at 2.06 Å (5 O), Zn at 2.36 Å (5 O)", "Bader_charge_e": -0.73}]}, "end_over_the_start_eV": {"r²SCAN": 0.56, "HSE06": 0.59, "DD-PBE0": 0.61, "HISS": 0.68, "HSE06, relaxed": 0.59}, "barrier_eV": {"r²SCAN": 1.08, "HSE06": 1.49, "HSE06, relaxed": 1.49}, "barrier's_range_across_methods": {"eV": 0.77, "percent_of_their_mean": 51}, "zero-point_change_eV": -0.06, "rates": {"100 °C": {"prefactor_THz": 130.0, "log10_of_the_rate_per_second": {"r²SCAN": -0.4, "HSE06": -6.0, "DD-PBE0": -7.8, "HISS": -10.8, "HSE06, relaxed": -6.0}, "range_in_decades": 10.4}, "250 °C": {"prefactor_THz": 100.0, "log10_of_the_rate_per_second": {"r²SCAN": 3.6, "HSE06": -0.4, "DD-PBE0": -1.6, "HISS": -3.8, "HSE06, relaxed": -0.3}, "range_in_decades": 7.4}, "400 °C": {"prefactor_THz": 91.0, "log10_of_the_rate_per_second": {"r²SCAN": 5.9, "HSE06": 2.8, "DD-PBE0": 1.8, "HISS": 0.1, "HSE06, relaxed": 2.8}, "range_in_decades": 5.7}}}], "barriers_of_the_other_hops_that_were_found,_in_r²SCAN_at_the_lower_cutoff_eV": [1.13, 1.21, 1.33, 1.59, 1.66, 2.11], "notes": ["In r²SCAN, HSE06, DD-PBE0, HISS and relaxed HSE06, another charge's lowest form lies under the top of every hop that was found, so it may sooner change its charge in a film that has free electrons. Doing so in place may take more."]}], "note_on_the_runs": "A run of rough relaxations has up to four, with the time of all and the steps of the longest.", "run_times": ["rough r²SCAN relaxations of a search, in our DFT code, 66 runs (163 atoms): 199 to 1,589 s each on 4 vCPUs (AMD EPYC, AMD EPYC 9755, Intel Xeon).", "rough r²SCAN bands, with their saddles and descents, in our DFT code, 133 runs (163 atoms): 170 to 7,329 s each on 4 vCPUs (AMD EPYC, AMD EPYC 9755, Intel Xeon).", "r²SCAN saddle search and single point, in our DFT code, 3 runs (163 atoms): 189 to 507 s each on 8 vCPUs (AMD EPYC, Intel Xeon).", "single points in HSE06, DD-PBE0, HISS, with the search for lower states, in our DFT code, 6 runs (163 atoms): 38 to 56 s each on one H100.", "HSE06 saddle search and single point, in our DFT code, 3 runs (163 atoms): 23 to 31 s each on one H100.", "r²SCAN relaxation and single point, in our DFT code, 3 runs (163 atoms): 152 to 256 s each on 8 vCPUs (AMD EPYC, Intel Xeon).", "HSE06 relaxation and single point, in our DFT code, 3 runs (163 atoms): 20 to 25 s each on one H100.", "the whole cell's rough r²SCAN force constants, by finite differences, in our DFT code, 7 runs (163 atoms): 149 to 186 s each on one H100.", "single points in r²SCAN, HSE06, DD-PBE0, HISS, with the search for lower states, in our DFT code, 3 runs (163 atoms): 37 s each on one H100."]}